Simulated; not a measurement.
{"title": "Ordered monolayers of R–PO(OH)₂ (R = octadecyl) on bare α-Al₂O₃(0001)", "method": "Plane-wave PAW DFT in VASP 6.6.1, at 0 K with no vibrations. rev-vdW-DF2 relaxed the structures, and r²SCAN+rVV10, optB88-vdW and BEEF-vdW are single points on those. The three vdW-DFs use VASP's recommended PAW datasets at 500 eV, and r²SCAN+rVV10 harder ones at 600 eV. The single points have real-space projectors, a dipole correction and on a metal a finer mesh of k-points than the relaxations. Smearing is Gaussian, of 0.15 eV on a metal and otherwise 0.03, and energies are extrapolated to none. At each density, rigid molecules with extended chains were packed from random starts, the learned potential PET-MAD-S with D3 relaxed and varied the best of those, and DFT relaxed the lowest few. The free molecule is the lowest of up to four conformers, with its chain extended. A second search on the potential began from the lowest arrangements of the heads and their protons that it had found with ethyl tails.", "known_errors": "This kind of calculation missed our marks against measured monolayers, each of which was compared at its measured density, or else at the one with the lowest energy per molecule. For 33 layers the change of work function was off by 0.5 to 0.6 eV (69 to 87%, by the functional), mostly too negative, which is about as poor as guessing one value. Only 8 of those were measured from a clean face, and there rev-vdW-DF2 was off by 0.4 eV (56%). The tilts of 22 were off by 23° (109%), mostly too large. The thicknesses of 13 were off by 18%, and the densities of 18 by 19%, both mostly too small. The energies are unchecked. A second, harder search of 55 random layers found a packing over 0.1 eV lower for 3 of them, by up to 0.3 eV (16%). It moved their changes of work function, which depend strongly on the packing, by about 0.14 eV (12%) on average, and by up to 1.6 eV. Finer k-points moved 16 layers' energies by at most 0.02 eV (0.3% on average). The layer is a perfect crystal with at most three molecules in its cell, on a flat face. So small a cell can space the heads unevenly, which overstates a layer's crowding. A real layer has disordered chains, domains and pinholes, and may rebuild the face, as thiolates do on Cu, Ag and Au by binding adatoms. The search started from the stated form of the head, with acidic protons free to move, so another form may be lower. No barrier to forming the layer, or to its falling apart, was calculated. The energies leave out the entropy that a gas loses on binding, and any solvent, so they don't by themselves say which density forms. ", "face": {"name": "bare α-Al₂O₃(0001)", "made": "The slab was cut from the bulk crystal, with 4 Al–O₃–Al layers, of which the lowest is held. Its back is bare and relaxed. It keeps the lattice constants of r²SCAN+rVV10, and was relaxed again in each layer's own cell."}, "molecule": {"formula": "C₁₈H₃₉O₃P", "smiles": "OP(=O)(O)CCCCCCCCCCCCCCCCCC", "R": "octadecyl"}, "equation": "R–PO(OH)₂ → RPO₃H* + H*", "notation": "* marks what is on the face, and a negative energy is downhill from the clean face and the gas. The H* is on one of the face's anions. A tilt is from the face's normal, and the thickness runs from the clean face's highest atom to each molecule's highest, both other than H, and is averaged over the cell's molecules. The change of work function is that of the vacuum level over the face, against that under the slab. It leaves out band bending.", "layers": [{"molecules_per_nm²": 5.11, "area_per_molecule_Å²": 19.6, "molecules_in_the_cell": 1, "k_points": "4×4", "energy_of_the_equation_per_molecule_eV": {"rev-vdW-DF2": -4.73, "r²SCAN+rVV10": -5.06, "optB88-vdW": -5.56, "BEEF-vdW": -3.71}, "energy_per_area_in_rev-vdW-DF2_eV_per_nm²": -24.2, "tilt_of_each_tail_degrees": [30], "thickness_Å": 22.9, "gauche_bonds_within_the_cell's_tails": 0, "each_molecule's_bonds_to_the_face_Å": ["O–Al 1.81, O–Al 1.83, O–Al 1.87"], "packings_relaxed_with_the_potential": 240, "DFT's_other_packings_above_it_eV_per_molecule": [0.02, 0.06], "notes_on_the_results": {"doubts": ["Protons moved as it relaxed. In each cell the molecules have given 2 to the face, where by the equation they give 1. The values are of the relaxed structure.", "One of the face's Al has moved by 1.9 Å under the layer, and the values include that change of the face."]}}, {"molecules_per_nm²": 3.41, "area_per_molecule_Å²": 29.3, "molecules_in_the_cell": 2, "k_points": "2×4", "energy_of_the_equation_per_molecule_eV": {"rev-vdW-DF2": -4.96, "r²SCAN+rVV10": -5.17, "optB88-vdW": -5.73, "BEEF-vdW": -4.49}, "energy_per_area_in_rev-vdW-DF2_eV_per_nm²": -16.9, "tilt_of_each_tail_degrees": [53, 53], "thickness_Å": 17.8, "gauche_bonds_within_the_cell's_tails": 0, "each_molecule's_bonds_to_the_face_Å": ["O–Al 1.76", "O–Al 1.79, O–Al 1.81, O–Al 1.83"], "packings_relaxed_with_the_potential": 480, "DFT's_other_packings_above_it_eV_per_molecule": [0.03, 0.07, 0.09, 0.21], "notes_on_the_results": {"doubts": ["Protons moved as it relaxed. In each cell the molecules have given 3 to the face, where by the equation they give 2. The values are of the relaxed structure.", "One of the face's Al has moved by 1.9 Å under the layer, and the values include that change of the face."]}}, {"molecules_per_nm²": 2.56, "area_per_molecule_Å²": 39.1, "molecules_in_the_cell": 1, "k_points": "2×4", "energy_of_the_equation_per_molecule_eV": {"rev-vdW-DF2": -5.65, "r²SCAN+rVV10": -5.91, "optB88-vdW": -6.39, "BEEF-vdW": -5.15}, "energy_per_area_in_rev-vdW-DF2_eV_per_nm²": -14.4, "tilt_of_each_tail_degrees": [63], "thickness_Å": 14.3, "gauche_bonds_within_the_cell's_tails": 0, "each_molecule's_bonds_to_the_face_Å": ["O–Al 1.79, O–Al 1.82, O–Al 1.85"], "packings_relaxed_with_the_potential": 240, "DFT's_other_packings_above_it_eV_per_molecule": [0.03], "notes_on_the_results": {"doubts": ["Protons moved as it relaxed. In each cell the molecules have given 2 to the face, where by the equation they give 1. The values are of the relaxed structure.", "One of the face's Al has moved by 2.0 Å under the layer, and the values include that change of the face."]}}], "between_the_densities": {"molecules_per_nm²_with_the_lowest_energy_per_molecule": {"rev-vdW-DF2": 2.56, "r²SCAN+rVV10": 2.56, "optB88-vdW": 2.56, "BEEF-vdW": 2.56}, "one_density_is_within_0.05_eV_of_the_lowest_in_every_method": true, "energy_of_each_added_molecule_eV": {"from 2.56 to 3.41 per nm²": {"rev-vdW-DF2": -2.9, "r²SCAN+rVV10": -3.0, "optB88-vdW": -3.8, "BEEF-vdW": -2.5}, "from 3.41 to 5.11 per nm²": {"rev-vdW-DF2": -4.3, "r²SCAN+rVV10": -4.9, "optB88-vdW": -5.2, "BEEF-vdW": -2.2}}, "note": "An added molecule's energy is a small difference between two layers, which magnifies their errors several times."}, "structure_of_one_layer": {"molecules_per_nm²": 5.11, "cell_Å": [[4.491, -1.556, 0.0], [-0.898, 4.668, 0.0], [0.0, 0.0, 54.0]], "atoms_Å": ["Al 0.00 0.00 1.00 held", "O 2.92 -0.97 1.14 held", "O 3.87 1.45 1.14 held", "O 1.30 1.07 1.14 held", "Al 0.90 2.59 2.00 held", "Al 2.70 0.52 2.30", "O 0.62 4.04 3.30", "O -0.22 1.62 3.29", "O 2.30 2.11 3.31", "Al 0.01 0.00 4.18", "Al 0.90 2.58 4.64", "O -0.61 3.21 5.50", "O 1.08 0.94 5.50", "O 2.20 3.60 5.51", "Al 2.68 0.54 6.39", "Al -0.06 -0.08 6.80", "O 2.44 1.91 7.63", "O 1.56 -0.35 7.69", "O 4.21 -0.11 7.79", "Al 1.53 1.19 9.04", "O 4.07 3.21 10.13", "P 4.22 1.73 10.49", "O 3.01 0.87 10.06", "O 5.51 1.17 9.85", "C 4.37 1.51 12.27", "C 5.57 2.20 12.92", "C 5.79 1.71 14.35", "C 6.96 2.34 15.08", "C 7.16 1.77 16.48", "C 8.32 2.37 17.26", "C 8.50 1.75 18.64", "C 9.66 2.34 19.44", "C 9.81 1.70 20.82", "C 10.97 2.26 21.65", "C 11.09 1.60 23.02", "C 12.23 2.15 23.87", "C 12.33 1.47 25.24", "C 13.45 2.00 26.13", "C 13.51 1.30 27.49", "C 14.60 1.83 28.42", "C 14.60 1.13 29.78", "C 15.64 1.69 30.75", "H 3.66 -0.17 8.61", "H 3.42 1.82 12.74", "H 4.45 0.42 12.40", "H 6.47 2.02 12.31", "H 5.42 3.30 12.91", "H 4.86 1.87 14.94", "H 5.93 0.61 14.32", "H 7.89 2.20 14.49", "H 6.81 3.44 15.14", "H 6.22 1.90 17.07", "H 7.30 0.67 16.41", "H 9.26 2.25 16.67", "H 8.17 3.47 17.35", "H 8.65 0.66 18.54", "H 7.56 1.87 19.22", "H 9.51 3.43 19.56", "H 10.60 2.22 18.87", "H 9.95 0.61 20.70", "H 8.87 1.82 21.39", "H 11.91 2.14 21.09", "H 10.83 3.35 21.77", "H 10.14 1.72 23.57", "H 11.23 0.51 22.89", "H 12.10 3.24 24.01", "H 13.19 2.03 23.33", "H 12.47 0.38 25.09", "H 11.37 1.58 25.77", "H 14.42 1.89 25.61", "H 13.32 3.09 26.28", "H 12.53 1.40 27.99", "H 13.67 0.22 27.33", "H 14.46 2.92 28.56", "H 15.59 1.72 27.94", "H 13.59 1.21 30.23", "H 14.78 0.05 29.63", "H 16.66 1.62 30.33", "H 15.45 2.75 30.97", "H 15.63 1.14 31.71", "H 1.75 -1.28 7.98"]}, "run_times": ["rev-vdW-DF2 relaxation of a molecule in VASP, with the learned potential PET-MAD-S choosing the steps, 3 runs (61 atoms): 573 to 789 s each on 32 vCPUs (AMD EPYC).", "single points of a molecule in VASP, in rev-vdW-DF2, optB88-vdW, BEEF-vdW (61 atoms): 480 s on 32 vCPUs (AMD EPYC).", "single points of a molecule in VASP, in r²SCAN+rVV10 (61 atoms): 666 s on 32 vCPUs (Intel Xeon).", "search over packings with the learned potential PET-MAD-S and D3, 54 runs (33 to 101 atoms): 109 to 1,074 s each on 16 vCPUs (AMD EPYC, Intel Xeon).", "rev-vdW-DF2 relaxation in VASP, with the learned potential PET-MAD-S choosing the steps, 12 runs (60 to 182 atoms): 808 to 10,881 s each on 32 vCPUs (AMD EPYC, Intel Xeon).", "rev-vdW-DF2 relaxation in VASP, with the learned potential PET-MAD-S choosing the steps, 4 runs (20 to 40 atoms): 499 to 3,638 s each on 16 vCPUs (AMD EPYC).", "single points in VASP, in rev-vdW-DF2, optB88-vdW, BEEF-vdW, 4 runs (60 to 182 atoms): 555 to 1,732 s each on 32 vCPUs (AMD EPYC, Intel Xeon).", "single points in VASP, in r²SCAN+rVV10, 6 runs (20 to 182 atoms): 403 to 2,005 s each on 32 vCPUs (AMD EPYC, Intel Xeon).", "single points in VASP, in rev-vdW-DF2, with spin, 3 runs (81 to 182 atoms): 445 to 1,710 s each on 32 vCPUs (AMD EPYC).", "single points in VASP, in rev-vdW-DF2, optB88-vdW, BEEF-vdW, 2 runs (20 to 40 atoms): 456 to 851 s each on 16 vCPUs (AMD EPYC).", "search over packings with the learned potential PET-MAD-S and D3, 27 runs (86 to 182 atoms): 669 to 3,356 s each on 32 vCPUs (AMD EPYC, Intel Xeon)."]}